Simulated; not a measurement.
{"property": "local vibrational modes of a defect", "host": "hafnon, HfSiO₄", "formula": "HfSiO4", "defect": "Si on a site of Hf paired with Si on a site of Hf", "symbol": "Si_Hf–Si_Hf", "charge": "+3", "space_group_of_the_host": "I4_1/amd", "series": ["Local modes of Si on a site of Hf paired with another defect, in hafnon, HfSiO₄", "Local modes of Si_Hf–Si_Hf in hafnon, HfSiO₄, by charge", "Local modes of Si_Hf–Si_Hf(+3) across hosts"], "method": "Every value is calculated by DFT, and not measured, in the plane-wave PAW program VASP 6.6.1, and is in the meta-GGA r²SCAN unless it's under another method's name. The cell has 96 sites, on the lattice of r²SCAN in our DFT code, with one mean-value k-point, a cutoff of 500 eV and the PAW files Hf_sv_GW, O_GW_new and Si. Its charge has a uniform background, and its forces no correction for that. Each run began with a rough one in PBEsol, from neutral atoms, whose mismatch in charge can set off a BRMIX warning there. The form and spin that it starts from were the lowest at this charge in HSE06, in a search of many sites, shapes and spins in our DFT code, on an earlier build, in which this charge is stable for some Fermi levels. That leaves out states whose carrier spreads into the host's bands. Such a search misses a lower form in about 4% of cases. r²SCAN relaxed that start, and moved each light atom (Si#2 and Si#1) by ±0.02 Å along three axes. The other force constants began as the perfect supercell's in r²SCAN, with guessed springs for new bonds. Those that a local mode needs were then calculated, by further moves along it, until at least 95% of it lay along calculated moves. That analysis is by our own code. To compare methods, the screened hybrid HSE06 and the GGAs PBEsol and RPBE were each set to relax the defect in that cell, and to move it there along the highest of those modes, up to three (only the highest of a degenerate set), allowing for a small change in their shape. All keep that one lattice. Each method's own would change its values. There is no dispersion term, spin–orbit coupling, temperature or zero-point expansion of the lattice.", "lab_check": "For modes of heavier atoms, r²SCAN passed a check against 45 measured lines in semiconductors, with none in an oxide. It found no mode for one. Its harmonic values of the rest were 2.0% off on average and 9% at worst, and its changes between defects in one host were 8% off, with the right sign in 269 of the 270 that were over 3%. HSE06 was about 2% off, and PBEsol and RPBE 3 to 4% too low. Over both H and heavier atoms, 45 isotope shifts were 4.6% off. Most of the measured lines were read in abstracts, reviews and tables, and no mode in a gap of the host's bands was among them.", "known_error": "In 95 defects in oxides, nitrides and other crystals with wide gaps, a cell of about twice this size changed local modes by 0.5% on average and 2.6% at most, but for one that relaxed otherwise. A 2×2×2 k-mesh changed those of about 120 defects by 0.2% on average and 3% at most. Harder PAW files at 950 eV changed 115 defects' modes by 0.5% on average and 7% at most. Moving every atom changed three defects' by at most 0.2%. A mode near a band's edge can count as local in one cell and not in another, and one can be missed if it's weakly localised, above all in a gap, or if it lies mostly on a displaced neighbour. Under 1,000 cm⁻¹ HSE06's values, which come from its forces, are now and then rough. ", "definitions": "A local mode here lies outside the perfect crystal's phonon bands (over 1% above their top, or in a gap and 2.5% clear of them), and has at least 30% of its kinetic energy on the light atoms and their neighbours. The defect's other atoms may have modes of their own, which are given apart, and only where they were calculated and lie over 2% above the bands. The point group is that of the atoms within about 3 Å of the defect, to 0.05 Å. Modes that it makes degenerate are given as one, at their mean, since the cell's shape and its k-points can split them, and can lower the point group too. Wavenumbers are harmonic unless they're called anharmonic, and are for each element's commonest isotope. Whether a mode shows in infrared absorption or Raman scattering isn't calculated. A light atom's force constants and own wavenumbers are with every other atom held, along its three principal axes, and aren't lines of a spectrum. Its quartiles are those of the wavenumbers among which its kinetic energy along that axis is shared once all atoms move. Inside the host's bands these are rough, since they rest mostly on the perfect crystal's force constants, and are no sharp lines. A small v is a vacancy.", "notes": ["In the search this charge was not stable in r²SCAN, so it may not occur in equilibrium.", "In the run with a net spin of 5 μB the energy stopped changing before the density was self-consistent, so that energy is rough.", "It may have further local modes, whose calculation didn't settle.", "PBEsol has no values, as its electrons didn't keep one state with a gap.", "RPBE has no values, as its electrons didn't keep one state with a gap."], "structure_in_r²SCAN": {"shape": "One Si lies between the sites, with 4 O at 1.60 to 1.72 Å. One Si lies between the sites, with 4 O at 1.60 to 1.68 Å. An 8-fold site of Hf is empty, 5.04 Å from the Si and 2.03 Å from the Si. An 8-fold site of Hf is empty, 1.84 Å from the Si and 2.09 Å from the Si. The two empty sites are 3.61 Å apart. Those two atoms are 3.88 Å apart.", "point_group": "C1", "atoms_Å": {"Si#1": "0.000 0.000 0.000", "Si#2": "2.772 -2.351 -1.345", "O#3": "2.401 -1.509 -2.650", "O#4": "-0.995 -1.246 -0.097", "O#5": "3.092 -1.483 -0.038", "O#6": "1.033 0.586 -1.081", "O#7": "0.913 -0.072 1.359", "O#8": "4.073 -3.385 -1.580", "O#9": "1.452 -3.356 -1.085", "O#10": "-0.826 1.472 0.339", "Si#11": "1.096 1.940 -2.056", "Si#12": "4.366 -4.660 -0.528", "O#13": "4.322 0.704 -1.659", "Si#14": "1.039 -1.385 -3.556", "Si#15": "-2.311 -1.377 0.963", "O#16": "4.311 -0.096 -4.184", "O#17": "6.375 -1.153 -2.539"}, "largest_force_left_eV/Å": 0.006}, "electrons_in_r²SCAN": {"net_spin_μB": 3, "moments_in_the_atoms'_spheres_μB": {"O#13": 0.64, "O#16": 0.6, "O#17": 0.71}, "least_gap_within_one_spin_at_the_k_point_eV": 0.45, "energies_of_other_net_spins_above_it_unrelaxed_eV": {"1 μB": 0.03, "5 μB": 5.75}}, "top_of_the_host's_phonon_bands_in_r²SCAN": "1117 cm⁻¹, from the force constants of a perfect cell of 180 sites. Those lack the long-range field of the longest longitudinal optical waves, which may lie higher, or in a gap. Without that field a gap among the optical bands can also close, and a mode in it then isn't listed.", "local_modes": [{"r²SCAN_wavenumber_cm⁻¹": 759, "degeneracy": 1, "lies": "in the gap between the host's phonon bands, from 681 to 877 cm⁻¹", "shares_of_its_kinetic_energy": {"O#4": 0.19, "Si#15": 0.17, "Si#1": 0.12, "O#10": 0.1, "Si#2": 0.06, "O#7": 0.05, "O#6": 0.04, "O#9": 0.03, "O#5": 0.03, "Si#11": 0.03}, "moves_for_a_longest_of_1": {"Si#1": "-0.20 -0.56 -0.11", "Si#2": "-0.29 -0.25 -0.17", "O#3": "-0.03 0.04 -0.07", "O#4": "-0.77 0.17 0.62", "O#5": "-0.33 0.19 -0.05", "O#6": "0.15 -0.35 0.25", "O#7": "0.17 0.45 -0.14", "O#8": "0.06 0.03 -0.04", "O#9": "0.23 -0.12 -0.30", "O#10": "-0.49 0.55 0.04", "Si#11": "0.01 0.25 -0.14", "O#13": "-0.01 -0.06 -0.04", "Si#14": "0.09 -0.02 0.03", "Si#15": "0.58 0.03 -0.43", "O#17": "0.07 0.00 -0.03"}, "changes_of_bonds_with_those_moves": {"Si#2–O#5": 0.33, "Si#2–O#9": -0.5, "Si#1–O#4": -0.26, "Si#1–O#7": 0.14, "Si#1–O#10": 1.12}, "isotopes_in_r²SCAN": [{"change": "³⁰Si in place of ²⁸Si at Si#2 and Si#1", "wavenumber_cm⁻¹": 755, "shift_cm⁻¹": -4.6}], "by_method_cm⁻¹": {"r²SCAN": 759, "HSE06": 768}, "methods'_range_as_%_of_their_mean": 1.2}, {"r²SCAN_wavenumber_cm⁻¹": 747, "degeneracy": 1, "lies": "in the gap between the host's phonon bands, from 681 to 877 cm⁻¹", "shares_of_its_kinetic_energy": {"Si#2": 0.18, "Si#12": 0.17, "O#8": 0.14, "Si#14": 0.1, "O#13": 0.09, "O#3": 0.06, "O#5": 0.02}, "moves_for_a_longest_of_1": {"Si#1": "0.12 -0.09 -0.12", "Si#2": "-0.56 0.66 0.00", "O#3": "-0.54 -0.40 -0.02", "O#4": "0.02 0.10 0.08", "O#5": "0.32 -0.26 -0.06", "O#6": "-0.14 0.17 0.04", "O#7": "-0.08 0.11 -0.02", "O#8": "0.38 0.41 -0.83", "O#9": "0.26 0.11 -0.10", "O#10": "0.02 0.04 0.11", "Si#11": "0.00 -0.12 0.11", "Si#12": "0.02 -0.59 0.59", "O#13": "0.06 0.60 0.50", "Si#14": "0.50 0.00 0.38", "O#16": "0.02 -0.04 -0.06", "O#17": "-0.06 -0.02 0.02"}, "changes_of_bonds_with_those_moves": {"Si#2–O#3": -0.55, "Si#2–O#5": -0.37, "Si#2–O#9": -0.34, "Si#2–O#8": 1.0, "Si#1–O#6": -0.18, "Si#1–O#10": 0.21}, "isotopes_in_r²SCAN": [{"change": "³⁰Si in place of ²⁸Si at Si#2 and Si#1", "wavenumber_cm⁻¹": 742, "shift_cm⁻¹": -5.0}], "by_method_cm⁻¹": {"r²SCAN": 747, "HSE06": 760}, "methods'_range_as_%_of_their_mean": 1.7}, {"r²SCAN_wavenumber_cm⁻¹": 743, "degeneracy": 1, "lies": "in the gap between the host's phonon bands, from 681 to 877 cm⁻¹", "shares_of_its_kinetic_energy": {"Si#2": 0.17, "O#9": 0.14, "O#4": 0.05, "O#13": 0.05, "Si#15": 0.04, "O#5": 0.03, "Si#1": 0.03, "O#8": 0.03, "O#10": 0.03}, "moves_for_a_longest_of_1": {"Si#1": "-0.10 -0.35 -0.01", "Si#2": "0.73 0.44 0.05", "O#3": "-0.09 -0.07 0.09", "O#4": "-0.45 0.10 0.40", "O#5": "0.39 -0.28 0.08", "O#6": "0.10 -0.22 0.14", "O#7": "0.03 0.24 -0.08", "O#8": "-0.35 0.03 0.27", "O#9": "-0.56 0.18 0.81", "O#10": "-0.28 0.33 0.04", "Si#11": "0.02 0.17 -0.11", "Si#12": "0.00 0.08 -0.18", "O#13": "0.03 0.45 0.36", "Si#14": "0.05 0.01 -0.05", "Si#15": "0.34 -0.02 -0.25", "O#17": "-0.05 0.01 0.03"}, "changes_of_bonds_with_those_moves": {"Si#2–O#3": -0.11, "Si#2–O#5": -0.43, "Si#2–O#9": 1.29, "Si#2–O#8": -0.62, "Si#1–O#4": -0.15, "Si#1–O#10": 0.67}, "isotopes_in_r²SCAN": [{"change": "³⁰Si in place of ²⁸Si at Si#2 and Si#1", "wavenumber_cm⁻¹": 738, "shift_cm⁻¹": -5.2}], "by_method_cm⁻¹": {"r²SCAN": 743, "HSE06": 751}, "methods'_range_as_%_of_their_mean": 1.0}, {"r²SCAN_wavenumber_cm⁻¹": 710, "degeneracy": 1, "lies": "in the gap between the host's phonon bands, from 681 to 877 cm⁻¹, but so near them that the longest longitudinal optical waves, which the cell lacks, may reach it", "shares_of_its_kinetic_energy": {"Si#11": 0.24, "Si#1": 0.21, "O#6": 0.16, "O#10": 0.07, "O#7": 0.04, "O#4": 0.03, "O#8": 0.02}, "moves_for_a_longest_of_1": {"Si#1": "0.55 -0.20 -0.63", "Si#2": "0.12 -0.14 -0.06", "O#3": "0.11 0.00 -0.05", "O#4": "0.23 0.28 0.16", "O#5": "-0.09 0.00 -0.01", "O#6": "-0.57 0.82 0.06", "O#7": "-0.19 0.41 -0.17", "O#8": "-0.24 0.02 0.25", "O#9": "0.02 0.03 0.05", "O#10": "-0.30 0.49 0.32", "Si#11": "-0.03 -0.74 0.56", "Si#12": "0.01 0.13 -0.19", "Si#14": "-0.07 0.03 0.02", "Si#15": "-0.10 -0.06 -0.03", "O#17": "-0.07 0.00 0.05"}, "changes_of_bonds_with_those_moves": {"Si#2–O#8": -0.42, "Si#1–O#4": -0.22, "Si#1–O#6": -0.82, "Si#1–O#10": 1.18}, "direction_of_Si#1's_move": "43° from the c axis", "isotopes_in_r²SCAN": [{"change": "³⁰Si in place of ²⁸Si at Si#2 and Si#1", "wavenumber_cm⁻¹": 705, "shift_cm⁻¹": -5.3}]}], "light_atoms_in_r²SCAN": [{"atom": "Si#2", "neighbours_Å": {"O#3": 1.597, "O#5": 1.601, "O#9": 1.679, "O#8": 1.679}, "principal_axes": [{"axis": "0.40 -0.03 0.92", "force_constant_eV/Å²": 57.7, "own_wavenumber_cm⁻¹": 749, "quartiles_cm⁻¹": [340, 760, 1080]}, {"axis": "-0.07 1.00 0.06", "force_constant_eV/Å²": 42.9, "own_wavenumber_cm⁻¹": 646, "quartiles_cm⁻¹": [300, 560, 770]}, {"axis": "0.91 0.09 -0.40", "force_constant_eV/Å²": 32.2, "own_wavenumber_cm⁻¹": 560, "quartiles_cm⁻¹": [220, 500, 740]}]}, {"atom": "Si#1", "neighbours_Å": {"O#4": 1.598, "O#6": 1.606, "O#7": 1.639, "O#10": 1.721}, "principal_axes": [{"axis": "-0.69 -0.71 0.15", "force_constant_eV/Å²": 66.9, "own_wavenumber_cm⁻¹": 807, "quartiles_cm⁻¹": [380, 760, 1110]}, {"axis": "0.23 -0.03 0.97", "force_constant_eV/Å²": 40.0, "own_wavenumber_cm⁻¹": 624, "quartiles_cm⁻¹": [250, 470, 850]}, {"axis": "-0.69 0.70 0.18", "force_constant_eV/Å²": 26.1, "own_wavenumber_cm⁻¹": 504, "quartiles_cm⁻¹": [200, 390, 660]}]}], "bonds_by_method_Å": {"mean from Si#2 to O#3 and O#5": {"r²SCAN": 1.599, "HSE06": 1.597}, "mean from Si#1 to O#4, O#6 and O#7": {"r²SCAN": 1.614, "HSE06": 1.611}}, "host_crystal": {"primitive_cell_Å": ["3.2906 3.2906 2.9854", "-3.2906 -3.2906 2.9854", "3.2906 -3.2906 -2.9854"], "supercell_matrices": {"96 sites": [[-2, 0, 0], [0, 0, -2], [-2, -2, -2]]}}, "run_times": ["r²SCAN relaxation, force constants and local modes, in VASP, in the small cell (96 atoms): 15,901 s on 32 vCPUs (Intel Xeon).", "HSE06 relaxation and displacements, in VASP, in the small cell (96 atoms): 11,785 s on 32 vCPUs (Intel Xeon).", "PBEsol relaxation and displacements, in VASP, in the small cell (96 atoms): 2,043 s on 16 vCPUs (Intel Xeon).", "RPBE relaxation and displacements, in VASP, in the small cell (96 atoms): 3,591 s on 16 vCPUs (Intel Xeon).", "r²SCAN single point at another spin, in VASP, in the small cell, 2 runs (96 atoms): 262 to 784 s each on 16 vCPUs (Intel Xeon)."]}